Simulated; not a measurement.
{"formula": "Nb3As2", "space_group": "P4/m", "property": "orbital make-up of the electronic states", "method": {"name": "r²SCAN, with Löwdin's projections of the states", "program": "our DFT code", "known_error": "In our tests on 61 crystals, our DFT code and VASP agreed within 0.05 eV on a centre and 1 point on a share nine times in ten, but another choice of orbitals often changes a share by 10 to 60% of itself, and typically moves a centre by 0.1 eV, or by 0.3 for an early metal's d and 0.7 for a metal's p."}, "notes": ["Our DFT code projects the states on free atoms' orbitals, made orthogonal by Löwdin's method, and our own script averages over energy, so counts and shares are approximate.", "A shell's centre is the mean energy of the middle 80% of its filled states, over all its element's atoms, and its marks are the means around their 10% and 90% points. Its count includes its share of the bonds, so a formally empty shell has one too.", "Energies are from the Fermi level, and states are counted down to −17 eV. A shell may have gaps between its marks, so its centre is a mean and needn't be a level. Weight in a distant band can pull a mark far out, and the centre too.", "Densities of states are of both spins, and are converged to about 5%, except beside narrow peaks and in dips. Those at the Fermi level are averaged over about 0.1 eV, so beside a steep edge they take in its tail.", "The rest of the states lies in shells that aren't named, such as most elements' outer s, or in no orbital, as between the atoms. Most metals' empty p shells aren't projected on, so their neighbours' counts and shares take in part of that weight."], "values": {"filled_shells": {"Nb 4d": {"electrons_per_atom": 4.4, "centre_eV": -2.75, "lower_mark_eV": -6.8, "upper_mark_eV": -0.6}, "As 4s": {"electrons_per_atom": 1.4, "centre_eV": -12.3, "lower_mark_eV": -13.0, "upper_mark_eV": -9.9}, "As 4p": {"electrons_per_atom": 3.5, "centre_eV": -4.53, "lower_mark_eV": -6.3, "upper_mark_eV": -2.5}}, "states_at_the_fermi_level_per_eV_per_atom": 0.55, "mean_states_per_eV_per_atom_in_ranges_from_the_fermi_level": {"−1.5 to 0 eV": 0.56, "−0.3 to 0 eV": 0.53, "0 to 0.3 eV": 0.54, "0 to 1.5 eV": 0.69}, "shares_at_the_fermi_level_percent": {"Nb 4d": 89, "As 4p": 6, "As 4s": 1, "the rest": 4}, "states_at_the_fermi_level_per_eV_per_atom_of_its_element": {"Nb 4d": 0.81, "As 4s": 0.011, "As 4p": 0.081}}, "structure": {"cell": {"a": 9.953, "c": 3.483}, "sites": [["Nb", "1a", 0, 0, 0], ["Nb", "1d", 0.5, 0.5, 0.5], ["Nb", "2e", 0, 0.5, 0], ["Nb", "4j", 0.3237, 0.3531, 0], ["Nb", "4k", 0.1042, 0.7806, 0.5], ["As", "4j", 0.0872, 0.2544, 0], ["As", "4k", 0.2118, 0.5266, 0.5]], "relaxed_in": "r²SCAN", "starting_structure": "a guess, made by putting other elements into another crystal's structure, and relaxing or resizing it with learned potentials"}, "ground_state": {"method": "r²SCAN", "program": "our DFT code", "energy_above_hull_meV_per_atom": 27, "magnetic_order": "none"}, "notes_on_the_results": {"notes": ["Within 1.5 eV of the Fermi level the density of states, per eV and atom and averaged over about 0.1 eV, is highest (0.86) at the upper end of that range. Within 1.5 eV of the Fermi level it is lowest (0.31) at −0.55 eV."]}, "run_times": {"this_property": ["Our DFT code, r²SCAN single point with density of states (20 atoms, 160 k-points, 931-point k-mesh for the density of states): 33 s on 16 vCPUs (AMD EPYC)."]}}